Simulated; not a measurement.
{"series": "Local modes of Sn_Si–H_i(+1) across hosts", "what_changes": "the host", "about": "These values are gathered from the members' own records, and the series may have further members that aren't given here. A pair of members is compared in the methods that have both. The methods disagree on it if two put it in opposite orders, each by more than any stated margin, and it's otherwise too close to tell if one is within that margin. Signs are counted likewise. A percentage is null where the mean size is within the margin. Agreement between methods doesn't show that they're right.", "quantities": [{"quantity": "the harmonic wavenumber of the highest local vibrational mode of the defect's light atoms and their neighbours, in cm⁻¹", "methods_and_checks": ["Plane-wave PAW DFT in VASP, by finite displacements, in cells of 64 to 224 sites. Each method relaxes the defect itself, on one fixed lattice. A mode counts as local only outside the host's phonon bands, so a defect with none may still vibrate faster than one whose mode lies in a gap between them. Another method's value is for the mode that is highest in r²SCAN, though it may not be that method's own highest. It's r²SCAN's value times their ratio, which may be from a smaller cell or fewer k-points. A small v is a vacancy. For modes of H, r²SCAN passed a check against 43 measured lines, mostly stretches, in Si, Ge, III–V and II–VI compounds and oxides. Taking the anharmonic fundamental where one is given, it was 3.3% off on average and 12% at worst, and its changes between defects in one host were 15% off, with the right sign in all 61 that were over 3%. Ten of those stretches have only a harmonic value, which was 5% too high on average. With the same anharmonic shifts, HSE06 was about 4% off (mostly too high), PBEsol 6% (mostly too low) and RPBE 3%."], "members": [{"member": "silicon", "note": "In r²SCAN it lies 315% above the host's phonon bands. The light atom with the largest share is H (98%), which is nearest to Si at 1.53 Å and Sn at 1.84 Å.", "r²SCAN": 2157.0, "HSE06": 2162.0, "PBEsol": 1959.0, "RPBE": 2061.0}, {"member": "α-quartz SiO₂", "note": "In r²SCAN it lies 171% above the host's phonon bands. The light atom with the largest share is H (94%), which is nearest to O at 0.99 Å.", "r²SCAN": 3316.0, "HSE06": 3391.0, "PBEsol": 3020.0, "RPBE": 3269.0}], "agreement": {"margin": 10.0, "all methods": {"on_each_member's_sign": {"agree": 2, "disagree": 0}, "on_each_pair's_order": {"agree": 1, "disagree": 0}}, "HSE06 against r²SCAN": {"on_each_member's_sign": {"agree": 2, "disagree": 0}, "on_each_pair's_order": {"agree": 1, "disagree": 0}, "mean_difference": 40.0, "mean_absolute_difference_as_percent_of_the_mean_size": 1.5, "mean_absolute_difference_in_changes_between_members_as_percent_of_their_mean_size": 6.0}, "PBEsol against r²SCAN": {"on_each_member's_sign": {"agree": 2, "disagree": 0}, "on_each_pair's_order": {"agree": 1, "disagree": 0}, "mean_difference": -247.0, "mean_absolute_difference_as_percent_of_the_mean_size": 9.0, "mean_absolute_difference_in_changes_between_members_as_percent_of_their_mean_size": 8.5}, "RPBE against r²SCAN": {"on_each_member's_sign": {"agree": 2, "disagree": 0}, "on_each_pair's_order": {"agree": 1, "disagree": 0}, "mean_difference": -71.5, "mean_absolute_difference_as_percent_of_the_mean_size": 2.6, "mean_absolute_difference_in_changes_between_members_as_percent_of_their_mean_size": 4.2}}}]}